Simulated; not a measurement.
{"formula": "La2GeO4(CO3)", "space_group": "P-1", "property": "effective masses", "method": {"name": "r²SCAN without spin–orbit coupling or phonons, as the bare bands' conductivity masses, averaged over each edge's carriers at 300 K", "program": "The DFT code and BoltzTraP2 26.3.1"}, "notes": ["A carrier's mass is the harmonic mean over directions.", "The distance to the next band is the least at one k-point, among the states within 0.1 eV of the edge.", "A density-of-states mass gives the effective density of states at 300 K, and can lie under the conductivity mass where a band isn't parabolic.", "The remaining notes are on the crystal's structure and ground state.", "The gap in r²SCAN is typically 20 to 30% too narrow, by our tests."], "caution": "Some of these results are doubtful; see the notes after them.", "structure": {"cell": {"a": 6.822, "b": 6.882, "c": 7.107, "alpha": 94.92, "beta": 117.62, "gamma": 90.9}, "sites": [["La", "2i", 0.2105, 0.3665, 0.2922], ["La", "2i", 0.2482, 0.1002, 0.7917], ["Ge", "2i", 0.255, 0.8537, 0.273], ["C", "2i", 0.3225, 0.5961, 0.7697], ["O", "2i", 0.0046, 0.719, 0.0929], ["O", "2i", 0.1589, 0.0323, 0.4018], ["O", "2i", 0.1871, 0.7268, 0.7593], ["O", "2i", 0.2394, 0.4258, 0.665], ["O", "2i", 0.3815, 0.9802, 0.1516], ["O", "2i", 0.4113, 0.6836, 0.4388], ["O", "2i", 0.468, 0.3691, 0.1211]], "relaxed_in": "r²SCAN", "starting_structure": "a guess, made by putting other elements into another crystal's structure, and relaxing or resizing it with learned potentials"}, "values": {"electron_mass_mₑ": 12, "electron_masses_by_direction_mₑ": {"at 12° from c": 5.7, "at 18° from the normal to the bc plane": 20, "at 15° from the normal to the ac plane": 36}, "electron_density_of_states_mass_mₑ": 10, "effective_density_of_conduction_states_at_300_K_per_cm3": 8.2e+20, "conduction_bottom_at": "Γ", "distance_to_the_next_conduction_band_eV": 0.06, "hole_mass_mₑ": 3.8, "hole_masses_by_direction_mₑ": {"at 19° from [111]": 1.9, "at 8° from [1−10]": 5.5, "at 20° from c": 9.8}, "hole_density_of_states_mass_mₑ": 4.1, "effective_density_of_valence_states_at_300_K_per_cm3": 2.1e+20, "valence_top_at": "Γ", "distance_to_the_next_valence_band_eV": 0.09}, "ground_state": {"method": "r²SCAN", "program": "dft", "energy_above_hull_meV_per_atom": 0, "magnetic_order": "none"}, "notes_on_the_results": {"on_the_method": {"known_error": "We have no test on bands as narrow as its electrons' and holes', whose masses depend strongly on the functional, and whose real carriers often hop as small polarons."}}, "run_times": {"this_property": ["r²SCAN single point with band energies, 4 runs (22 atoms, 36 k-points): from 14 s (bands at 112 k-points) to 25 s (bands at 295 k-points) on 16 vCPUs (AMD EPYC), summing to 85 s.", "BoltzTraP2, band interpolation and Boltzmann transport (22 atoms, 19 bands, 375 irreducible k-points): 10 s on 4 vCPUs (AMD EPYC).", "Together these used 23 vCPU-minutes."]}}